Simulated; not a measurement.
{"series": "Single impacts of Ar at 25 eV on α-Al₂O₃(0001), along the normal, aimed at a point 0.1 Å from the highest atom of the first element in the host's formula", "what_changes": "the surface's ending or coverage, and with it the atoms at the aim", "about": "These values are gathered from the members' own records, and the series may have further members that aren't given here. A pair of members is compared in the methods that have both. The methods disagree on it if two put it in opposite orders, each by more than any stated margin, and it's otherwise too close to tell if one is within that margin. Signs are counted likewise. A percentage is null where the mean size is within the margin. Agreement between methods doesn't show that they're right.", "quantities": [{"quantity": "the share of its energy that the projectile takes away, in %", "methods_and_checks": ["Each value is from one trajectory of a neutral atom into a slab at rest, by Born–Oppenheimer dynamics in VASP in the functional that is named. It hasn't been checked against measurements. The periodic cells are small, which can change what leaves and the damage. Such cells were tested against much larger ones with Ar, on a learned potential. Where either cell lost an atom off its top, both lost as many in about 70%. The counts of broken bonds differed by 28% of their mean. Bonds are judged by distance."], "members": [{"member": "bare α-Al₂O₃(0001)", "note": "In r²SCAN: The Ar is reflected, and keeps 1.78 eV (7.1% of its energy). Nothing else leaves within 232 fs. No bond is left broken or new.", "r²SCAN": 7.1}, {"member": "hydroxylated α-Al₂O₃(0001), with 15.3 bridging OH per nm²", "note": "In r²SCAN: The Ar is reflected, and keeps 5.27 eV (21.1% of its energy). Nothing else leaves within 205 fs. No bond is left broken or new. Its own record lists a doubt.", "r²SCAN": 21.1}]}, {"quantity": "the projectile's greatest depth beneath the top layer of Al atoms, in Å", "methods_and_checks": ["Each value is from one trajectory of a neutral atom into a slab at rest, by Born–Oppenheimer dynamics in VASP in the functional that is named. It hasn't been checked against measurements. That layer's height is the one above which the slab at rest has about one such atom per 30 Å²."], "members": [{"member": "bare α-Al₂O₃(0001)", "note": "Its highest Al, which is bonded to 3 O, lies 0.0 Å above that layer, and its highest atom of any kind 0.0 Å.", "r²SCAN": -1.13}, {"member": "hydroxylated α-Al₂O₃(0001), with 15.3 bridging OH per nm²", "note": "Its highest Al, which is bonded to 6 O, lies 0.0 Å above that layer, and its highest atom of any kind 1.8 Å. Its own record lists a doubt.", "r²SCAN": -1.37}]}, {"quantity": "the greatest kinetic energy of any of the slab's atoms, in eV", "methods_and_checks": ["Each value is from one trajectory of a neutral atom into a slab at rest, by Born–Oppenheimer dynamics in VASP in the functional that is named. It hasn't been checked against measurements."], "members": [{"member": "bare α-Al₂O₃(0001)", "r²SCAN": 17.88}, {"member": "hydroxylated α-Al₂O₃(0001), with 15.3 bridging OH per nm²", "note": "Its own record lists a doubt.", "r²SCAN": 4.56}]}, {"quantity": "the potential energy at the step with the greatest force on the projectile, in eV", "methods_and_checks": ["Single points in VASP on structures from one r²SCAN trajectory for each member, counted from the slab at rest and the projectile far away. All the methods share those structures, and what an impact leaves is partly chance, so their agreement doesn't make a jump between members a trend. No such energy has been checked against a measurement."], "members": [{"member": "bare α-Al₂O₃(0001)", "r²SCAN": 12.54, "r²SCAN+rVV10": 12.38, "PBEsol": 12.18, "RPBE": 13.27}, {"member": "hydroxylated α-Al₂O₃(0001), with 15.3 bridging OH per nm²", "note": "Its own record lists a doubt.", "r²SCAN": 14.31, "r²SCAN+rVV10": 14.1, "PBEsol": 13.66, "RPBE": 15.37, "HSE06": 14.3}], "agreement": {"margin": 0.2, "all methods": {"on_each_member's_sign": {"agree": 2, "disagree": 0}, "on_each_pair's_order": {"agree": 1, "disagree": 0}}, "r²SCAN+rVV10 against r²SCAN": {"on_each_member's_sign": {"agree": 2, "disagree": 0}, "on_each_pair's_order": {"agree": 1, "disagree": 0}, "mean_difference": -0.185, "mean_absolute_difference_as_percent_of_the_mean_size": 1.4, "mean_absolute_difference_in_changes_between_members_as_percent_of_their_mean_size": 2.8}, "PBEsol against r²SCAN": {"on_each_member's_sign": {"agree": 2, "disagree": 0}, "on_each_pair's_order": {"agree": 1, "disagree": 0}, "mean_difference": -0.505, "mean_absolute_difference_as_percent_of_the_mean_size": 3.8, "mean_absolute_difference_in_changes_between_members_as_percent_of_their_mean_size": 16.4}, "RPBE against r²SCAN": {"on_each_member's_sign": {"agree": 2, "disagree": 0}, "on_each_pair's_order": {"agree": 1, "disagree": 0}, "mean_difference": 0.895, "mean_absolute_difference_as_percent_of_the_mean_size": 6.7, "mean_absolute_difference_in_changes_between_members_as_percent_of_their_mean_size": 18.6}}}]}